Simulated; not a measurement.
{"property": "cleavage with guests", "host": "TaN", "host_structure": "WC-type", "plane": "(1 0 -1 0)", "guest": "Ni on Ta sites", "coverage": "2.95 per nm², which is 1 in 4 of the plane's own cells", "series": ["The cleavage of WC-type TaN on (1 0 -1 0), with guests on Ta sites, 1 in 4 cells", "The cleavage of WC-type TaN on (1 0 -1 0), with Ni on Ta sites"], "definition": "The guests lie in an ordered sheet at the cut. The work of separation is the energy to part the crystal at a cut, per unit area, and so is the sum of the two new faces' energies. The rigid one moves the two sides apart with no atom relaxed, and the traction is its slope with the opening. The relaxed work's change for each guest is the guest's energy on the new face less that in the crystal, which is the segregation energy in Rice and Wang's theory of embrittlement. A negative one weakens the crystal. The number of guests is fixed, as in a fast fracture, and every cell is neutral. The relaxed work takes them from their lowest form in the crystal to their lowest on a face, and the rigid one parts the crystal as it has relaxed around them. The rigid values are those of one cut. The cut one layer further along, or one that leaves the guests on the other half, can be weaker. Other defects of the same atoms in the crystal, such as an interstitial guest beside a vacancy, weren't searched, and may be lower. The z axis is the plane's normal, so a slab's upper face is (1 0 -1 0).", "method": "r²SCAN in VASP 6.6.1 (a patched build), on 40 sites that are 12.7 Å thick, in a cell of 5.87 × 6.47 Å at 63°, with about 12.5 Å of vacuum once they're apart. The learned potential PET-MAD ranked the plane's cuts, of which r²SCAN's lowest was taken, and searched the clean faces for a reconstruction in this cell. It then relaxed the guest from the faces' outermost Ta sites, and from each sort of Ta site in the crystal, in 34 relaxations. r²SCAN relaxed the lowest forms, and every value and structure here is DFT's. In the crystal the plane's lattice and the cell's lean were held, and its height relaxed on the coarser mesh, so the traction at no opening isn't quite zero. Moments were tried with the guest in the crystal and on a face. In the guest's relaxations, the host's own atoms were given moments only on a face whose clean form has some. Proposed forms in which a layer peels off were left out, since in a metastable crystal they begin another phase. So were clean faces on which the search's heat or hard shakes had put an atom on another element's site, or sunk one metal below another, which takes diffusion. The slab's middle, with 8 of its atoms, was held as in the crystal. The rest was relaxed on 16 k-points, and the energy is on 48 k-points, with Methfessel–Paxton smearing of 0.2 eV and, where its faces differ, a dipole correction. A relaxation had that only if the slab has a gap and its two vacuum levels differ by over 1 eV. The closed cell has the same points in the plane, and its cut was opened by lengthening its third vector, with fewer points along that as it opens, which can move the curve's tail by up to 3% of the work. All values are from plane waves to 600 eV and the PAW datasets Ta_sv_GW, N_GW_new and Ni_sv_GW. Stresses were corrected for the basis's Pulay stress. Moments, parallel on each face, were tried on any d elements among the atoms that lose bonds, and then also on any C or N that loses about three or more. A magnetic state is given if it's over 4 meV lower, so where moments are just setting in, a traction can be too high by a few per cent of the peak. PBEsol, RPBE and r²SCAN+rVV10 repeated the key energies, and the traction at r²SCAN's peak, as single points on its structures, strained to their own lattices, but for r²SCAN+rVV10, which is on r²SCAN's. The other functionals had the starting moments of r²SCAN's magnetic states, and tried no others. Bader's charges are from critic2. Neighbours are listed out to 2.72 Å, or to 1.22 times the nearest one's distance if that is more, and gaps are those on the k-mesh. There is no spin–orbit coupling, zero-point motion or temperature.", "known_errors": "Values of this sort haven't been checked against measurements. In a few tests, a finer k-mesh, a thicker slab or single points in a second code, our DFT code, moved a guest's change in the relaxed work by about 0.01 eV, or under 1% of its cell's work. A harder search of 9 random cases moved none by over 0.01 eV. Those forms are included, but a face, or a guest on a site, may have a lower one too. The changes in the rigid work and the traction depend far more on the guest's form, and on how it lies to the cut: with N in AlN, two equally low forms give the first as 0.0 and −1.0 eV. ", "doubts": ["Some of these results are doubtful; see the notes after them."], "change_in_the_relaxed_work_eV_per_guest": {"r2SCAN": -0.72, "PBEsol": -0.46, "RPBE": -0.48, "r2SCAN+rVV10": null}, "agreement_on_that_change": "The methods agree on the sign. They span 0.26 eV, or 47% of their mean size.", "change_in_the_relaxed_work_percent": {"r2SCAN": -8.2, "PBEsol": -5.2, "RPBE": -7.7, "r2SCAN+rVV10": null}, "change_in_the_rigid_work_eV_per_guest": {"r2SCAN": null, "PBEsol": -3.21, "RPBE": -3.26, "r2SCAN+rVV10": null}, "change_in_the_peak_traction_percent": {"r2SCAN": -27.7, "PBEsol": -26.4, "RPBE": -29.2, "r2SCAN+rVV10": null}, "agreement_on_the_traction's_change": "The methods agree on the sign. They span 2.8 percentage points, or 10% of their mean size.", "relaxed_work_of_separation_J_per_m2": {"with_guests": {"r2SCAN": 3.83, "PBEsol": 3.98, "RPBE": 2.69, "r2SCAN+rVV10": null}, "clean": {"r2SCAN": 4.17, "PBEsol": 4.2, "RPBE": 2.92, "r2SCAN+rVV10": 4.94}}, "peak_traction_GPa": {"with_guests": {"r2SCAN": 45.5, "PBEsol": 46.3, "RPBE": 39.2, "r2SCAN+rVV10": null}, "clean": {"r2SCAN": 62.9, "PBEsol": 63.0, "RPBE": 55.3, "r2SCAN+rVV10": 65.0}}, "cut": {"bonds_broken_in_the_cell": "8 Ta–N of 2.23 Å", "outermost_atoms": "4 N on the upper face and 4 Ta on the lower", "gap_between_its_atomic_planes_ang": 1.7}, "perfect_crystal_r2SCAN": {"space_group": "P-6m2 (187)", "conventional_cell_to_which_the_indices_refer": {"a_ang": 2.936, "c_ang": 2.885, "gamma": 120.0}, "atoms": [{"element": "Ta", "neighbours_ang": "6 N at 2.226", "bader_charge_e": 1.64}, {"element": "N", "neighbours_ang": "6 Ta at 2.226", "bader_charge_e": -1.64}]}, "guest_in_the_crystal_r2SCAN": {"distance_from_the_cut's_middle_ang": 0.85, "neighbours_ang": "3 N at 2.138, 3 N at 2.517, 1 Ta at 2.581", "bader_charge_e": 0.38, "moment_muB": 0.32, "expansion_along_the_normal_ang": -0.02, "starts_on_the_coarser_mesh": [{"start": "one of the search's", "energy_eV": 0.1, "distance_from_the_cut's_middle_ang": 0.87, "neighbours_ang": "6 N at 2.321, 2 Ta at 2.804"}, {"start": "one of the search's", "energy_eV": 0.02, "distance_from_the_cut's_middle_ang": 0.86, "neighbours_ang": "3 N at 2.140, 2 N at 2.510, 1 N at 2.525, 1 Ta at 2.583"}, {"start": "a trial of moments", "energy_eV": 0.09, "distance_from_the_cut's_middle_ang": 0.87, "neighbours_ang": "6 N at 2.321, 2 Ta at 2.804", "moment_muB": 0.13}, {"start": "a trial of moments", "ended": "as the one given"}], "structure": {"cell_ang": [[0.0, -5.872, 0.0], [5.769, -2.936, 0.0], [0.0, -1.468, 12.691]], "atoms_ang": ["N -1.501 0.051 1.673", "Ta -0.007 -2.978 3.281", "N -1.437 -1.505 4.155", "Ta -0.007 -4.440 5.854", "N -1.443 -2.972 6.705", "Ta -0.007 -5.908 8.406", "N -1.440 -4.447 9.249", "Ta -0.006 -7.403 10.971", "N -1.429 -5.908 11.811", "Ta 2.848 -1.505 0.805", "N 1.484 0.033 1.651", "Ta 2.878 -2.966 3.324", "N 1.423 -1.505 4.154", "Ta 2.875 -4.441 5.860", "N 1.429 -2.972 6.706", "Ta 2.876 -5.908 8.396", "N 1.424 -4.446 9.255", "Ta 2.880 -7.373 10.928", "N 1.438 -5.908 11.815", "Ta 5.782 -1.505 0.841", "N 4.269 -0.126 1.673", "Ta 5.762 -2.969 3.281", "N 4.338 -1.505 4.176", "Ta 5.762 -4.441 5.844", "N 4.325 -2.973 6.705", "Ta 5.762 -5.909 8.407", "N 4.330 -4.434 9.248", "Ta 5.763 -7.349 10.972", "N 4.274 -5.908 11.682", "Ta 8.762 -1.505 0.794", "N 7.254 -0.108 1.651", "Ta 8.648 -2.980 3.324", "N 7.187 -1.505 4.171", "Ta 8.648 -4.441 5.862", "N 7.198 -2.974 6.706", "Ta 8.646 -5.909 8.396", "N 7.193 -4.435 9.254", "Ta 8.649 -7.380 10.928", "N 7.227 -5.908 11.715", "Ni 0.267 -1.503 0.793"]}}, "guest_on_a_face_r2SCAN": {"face": "lower", "height_over_the_host's_outermost_atom_ang": -1.23, "neighbours_ang": "2 N at 1.919, 2 Ta at 2.637", "bader_charge_e": 0.02, "work_function_eV": {"upper_face": 5.44, "lower_face": 4.64}, "starts_on_the_coarser_mesh": [{"start": "one of the search's", "ended": "as the one given"}], "structure": {"cell_ang": [[0.0, -5.872, 0.0], [5.769, -2.936, 0.0], [0.0, 0.0, 23.5]], "atoms_ang": ["N -0.200 0.318 5.698", "Ta -0.040 -2.950 8.739", "N -1.435 -1.479 9.673", "Ta 0.000 -4.404 11.335", "N -1.442 -2.936 12.183", "Ta 0.000 -5.871 13.890", "N -1.442 -4.404 14.727", "Ta 0.000 -7.340 16.487", "N -1.443 -5.872 17.086", "Ta 4.125 -1.287 6.359", "N 3.085 0.318 5.698", "Ta 2.924 -2.950 8.739", "N 1.442 -1.471 9.646", "Ta 2.885 -4.404 11.335", "N 1.442 -2.936 12.183", "Ta 2.885 -5.871 13.890", "N 1.442 -4.404 14.727", "Ta 2.885 -7.340 16.487", "N 1.442 -5.873 17.086", "Ta 7.212 -1.590 6.329", "N 5.832 0.059 6.244", "Ta 5.779 -2.917 8.784", "N 4.320 -1.479 9.673", "Ta 5.769 -4.404 11.335", "N 4.327 -2.936 12.183", "Ta 5.769 -5.873 13.888", "N 4.327 -4.404 14.727", "Ta 5.769 -7.341 16.488", "N 4.327 -5.872 17.086", "Ta 10.299 -1.287 6.359", "N 8.591 0.059 6.244", "Ta 8.644 -2.917 8.784", "N 7.212 -1.432 9.639", "Ta 8.654 -4.404 11.335", "N 7.212 -2.936 12.183", "Ta 8.654 -5.873 13.888", "N 7.212 -4.405 14.725", "Ta 8.654 -7.341 16.488", "N 7.212 -5.872 17.085", "Ni 1.442 -1.732 6.929"]}}, "clean_slab_r2SCAN": {"work_function_eV": {"upper_face": 5.45, "lower_face": 3.86}, "largest_move_from_the_crystal's_sites_ang": 1.84}, "rigid_opening_with_guests_r2SCAN": {"columns": ["opening_ang", "energy_J_per_m2", "traction_GPa", "largest_moment_muB"], "rows": ["0 | 0.0 | 0.07 | 0.32", "0.45 | 1.382 | 45.2 | 0.36", "0.51 | 1.654 | 45.5 | 0.38", "0.65 | 2.284 | 43.8 | 0.41", "0.9 | 3.289 | 36.0 | 0.4", "1.4 | 4.457 | 12.3 | 0.59", "2.2 | 4.922 | 2.58 | 0.66", "apart | 5.168 | – | 0.66"]}, "rigid_opening_clean_r2SCAN": {"columns": ["opening_ang", "energy_J_per_m2", "traction_GPa", "largest_moment_muB"], "rows": ["0 | 0.0 | 0.01 | –", "0.25 | 0.727 | 50.0 | –", "0.45 | 1.879 | 62.3 | –", "0.51 | 2.256 | 62.9 | –", "0.65 | 3.128 | 60.9 | –", "0.9 | 4.535 | 50.7 | –", "1.4 | 6.119 | 12.6 | 0.72", "2.2 | 6.695 | 3.99 | 0.78", "apart | 6.938 | – | 0.2"]}, "notes_on_the_results": {"doubts": ["From either of two starts, a single point for PBEsol's value kept under half the moments of the state that it repeats, so it may be another magnetic state's.", "From either of two starts, a single point for RPBE's value kept under half the moments of the state that it repeats, so it may be another magnetic state's.", "A trial of moments didn't converge, so a lower magnetic state may have been missed.", "r²SCAN+rVV10 gave no result with the guests. Its run crashed, or ran out of time or memory.", "r²SCAN gave the host's atoms at the faces moments of up to 0.66 μB, though the crystal isn't a magnet. It tends to overstate metals' magnetism.", "Even in the plane's own cell, the clean faces are a reconstruction that the search found, and which may need heat to form. Relaxed as they were cut, their work without spin is 1.98 J/m², or 48%, higher.", "In r²SCAN, with or without rVV10, the rigid cut's Ta face has several magnetic orders, and the cuts with and without the guest needn't be in the same one, so those two changes in the rigid work aren't given."]}, "run_times": ["r²SCAN relaxation of the crystal, in VASP (2 atoms): 229 s on 16 vCPUs (AMD EPYC).", "a search of cuts and their faces on the learned potential PET-MAD (10 atoms): 109 s on 16 vCPUs (AMD EPYC).", "r²SCAN relaxation of a slab, in VASP, 2 runs (10 atoms): 263 to 290 s each on 16 vCPUs (AMD EPYC).", "r²SCAN trial of moments, in VASP (10 atoms): 219 s on 16 vCPUs (AMD EPYC).", "r²SCAN relaxation of a slab, from a shake, in VASP (10 atoms): 478 s on 16 vCPUs (AMD EPYC).", "a search of faces in a wider cell on the learned potential PET-MAD (40 atoms): 562 s on 16 vCPUs (AMD EPYC).", "r²SCAN relaxation of a slab, in VASP, 2 runs (40 atoms): 622 to 4,776 s each on 32 vCPUs (AMD EPYC).", "r²SCAN trial of moments, in VASP, 2 runs (40 atoms): 1,871 to 1,953 s each on 32 vCPUs (Intel Xeon).", "r²SCAN relaxation of a slab, from a shake, in VASP (40 atoms): 2,639 s on 32 vCPUs (AMD EPYC).", "a search of a guest's sites on the learned potential PET-MAD (40 atoms): 102 s on 16 vCPUs (AMD EPYC).", "r²SCAN single point of the closed cell, in VASP, 3 runs (40 atoms): 424 to 8,720 s each on 32 vCPUs (AMD EPYC).", "r²SCAN single point of a slab, in VASP, 5 runs (40 atoms): 1,896 to 19,312 s each on 32 vCPUs (AMD EPYC, Intel Xeon).", "r²SCAN single point of a partly opened cut, in VASP, 15 runs (40 atoms): 965 to 29,015 s each on 32 vCPUs (AMD EPYC, Intel Xeon).", "PBEsol relaxation of the crystal, in VASP (2 atoms): 56 s on 16 vCPUs (AMD EPYC).", "PBEsol single point of the closed cell, in VASP, 3 runs (40 atoms): 699 to 10,579 s each on 32 vCPUs (AMD EPYC, Intel Xeon).", "PBEsol single point of a slab, in VASP, 6 runs (40 atoms): 795 to 21,648 s each on 32 vCPUs (AMD EPYC).", "PBEsol single point of a partly opened cut, in VASP, 3 runs (40 atoms): 984 to 8,706 s each on 32 vCPUs (AMD EPYC, Intel Xeon).", "RPBE relaxation of the crystal, in VASP (2 atoms): 53 s on 16 vCPUs (AMD EPYC).", "RPBE single point of the closed cell, in VASP, 3 runs (40 atoms): 761 to 8,885 s each on 32 vCPUs (AMD EPYC, Intel Xeon).", "RPBE single point of a slab, in VASP, 5 runs (40 atoms): 1,080 to 5,375 s each on 32 vCPUs (AMD EPYC, Intel Xeon).", "RPBE single point of a partly opened cut, in VASP, 3 runs (40 atoms): 906 to 18,750 s each on 32 vCPUs (AMD EPYC, Intel Xeon).", "r²SCAN+rVV10 single point of the closed cell, in VASP (40 atoms): 1,363 s on 32 vCPUs (AMD EPYC).", "r²SCAN+rVV10 single point of a slab, in VASP, 4 runs (40 atoms): 1,437 to 14,244 s each on 32 vCPUs (AMD EPYC, Intel Xeon).", "r²SCAN+rVV10 single point of a partly opened cut, in VASP, 2 runs (40 atoms): 1,014 to 5,658 s each on 32 vCPUs (AMD EPYC, Intel Xeon).", "r²SCAN relaxation of the crystal with its guest, in VASP, 8 runs (40 atoms): 1,706 to 5,631 s each on 32 vCPUs (AMD EPYC, Intel Xeon).", "a single point, in VASP, with no result as it passed its time limit, 2 runs: 36,004 s each on 32 vCPUs (AMD EPYC)."]}